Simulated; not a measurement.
{"formula": "Pb4Sn2Ta2O13", "space_group": "Imm2", "property": "band gap", "method": {"name": "HSE06, without phonons or spin–orbit coupling, but for the values that name the coupling", "program": "dft", "known_error": "In our tests on 25 oxides of early transition metals to which it gave 2 to 4 eV, HSE06 missed the measured gap, mostly an edge of absorption, by 0.4 eV on average, and was usually too wide."}, "notes": ["The change that spin–orbit coupling makes to the gap is from HSE06 made self-consistent with it.", "Coordinates of k are in the reciprocal axes of the conventional cell."], "values": {"band_gap_eV": 2.47, "gap_type": "indirect", "valence_top_at": "zone-boundary point k = (0.5, 0, 0.5)", "conduction_bottom_at": "Γ", "least_direct_gap_eV": 3.02, "least_direct_gap_at": "Γ", "band_gap_with_spin_orbit_eV": 2.34, "least_direct_gap_with_spin_orbit_eV": 2.89}, "structure": {"cell": {"a": 7.469, "b": 7.531, "c": 10.68}, "sites": [["Pb", "4c", 0.2569, 0, 0], ["Pb", "4d", 0, 0.2522, 0.243], ["Sn", "4c", 0.2507, 0, 0.4904], ["Ta", "4d", 0, 0.2502, 0.7412], ["O", "2a", 0, 0, 0.1169], ["O", "2a", 0, 0, 0.4113], ["O", "2a", 0, 0, 0.7938], ["O", "2b", 0, 0.5, 0.0666], ["O", "2b", 0, 0.5, 0.6716], ["O", "8e", 0.1882, 0.3053, 0.8606], ["O", "8e", 0.1945, 0.2059, 0.6136]], "relaxed_in": "r²SCAN", "starting_structure": "a guess, made by putting other elements into another crystal's structure, and relaxing or resizing it with learned potentials"}, "ground_state": {"method": "r²SCAN", "program": "dft", "energy_above_hull_meV_per_atom": 0, "band_gap_eV": 1.88, "band_gap_with_spin_orbit_eV": 1.75, "magnetic_order": "none"}, "run_times": {"this_property": ["HSE06 single point with band energies, 2 runs (21 atoms): 31 s (16 k-points, bands at 1 k-point) and 53 s (3×3×3 k-mesh, bands at 5 k-points) on 16 vCPUs (Intel Xeon).", "HSE06+SOC single point with band energies (21 atoms, 16 k-points, bands at 1 k-point): 2.6 min on 32 vCPUs (Intel Xeon).", "Together these used 1.8 vCPU-hours."]}}